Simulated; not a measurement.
{"material": "Pm-3m RuAl(111) on R-3m Bi₂Te₃(0001)", "family": "metals on semiconductors and insulators", "design": {"substrate": "Bi2Te3", "film": "RuAl", "fit": 1}, "method": "One abrupt interface between two stoichiometric slabs in vacuum, at 0 K, with the film strained to the substrate. Indices are on the axes of each space group's standard setting. Each crystal was relaxed beforehand in r²SCAN+rVV10 in VASP. The learned potential PET-MAD ranked its faces and endings, and with D3 chose the arrangement, and but for magnetic metals and some other magnets set the film's thinning and inner displacements and each slab's far face, which DFT holds as they are. r²SCAN+rVV10 in our DFT code (PAW, 480 eV, dipole correction) relaxed up to 6 Å on each side of the interface, and the same atoms of each slab alone, for up to three pairs of endings. The values are those of the pair with the highest work of separation less the cost of its two cuts, which is the potential's less what the bare slabs gain in DFT. Band edges are those of the unstrained bulk crystals in HSE06, plus any spin–orbit shift, lined up by the atoms' potentials in each slab's middle, and followed to the interface along any field there. The spin–orbit shifts of Bi₂Te₃ are HSE06's own, on that build. They're how far the whole zone's edges move, against the mean potential, when the coupling is turned on.", "check_against_measurements": {"summary": "The barriers were compared with published measurements on 249 pairs, whatever face was measured and with a pair's two barriers related by its measured gap, and were 0.45 eV off for electrons and 0.53 for holes (root mean square), with the largest misses on wide gaps. Their differences between two substrates under one metal beat predicting none, though for electrons only narrowly without the gaps of over 5 eV, but those between two metals on one substrate didn't: they were 0.44 eV off against 0.38, though 70% of those measured at 0.2 eV or more had the right sign. The works were compared with those of 62 pairs, mostly from liquid drops on ceramics or glass and then raised by 28% (the median by which the solid metals' calculated surface energies exceed their liquids' measured surface tensions), and were 0.76 J/m² too high on average, most of all on nitrides, SiC and diamond, and their differences were worse than predicting none (1.04 against 0.54 J/m²). The dipole is unchecked. Where two metals' barriers were calculated to differ by 0.65 eV or more, the measured difference was typically a third of that, so a ranking of metals is the calculation's, and may not hold in real contacts. The 25 electron barriers that were calculated at 0.6 eV or less, with 1.5 eV or more for holes, were 0.5 eV too low on average. About a fifth of the library was added after this comparison: most of its magnets, ordered alloys and semimetals, every crystal of over 24 atoms, and those with Pr, Nd or a noble gas. Eleven electron barriers with those metals, seven of them Cr's, were then 0.77 eV off, or 0.43 without Cr on BN, which was 2.2 eV too low. Three more were stopped unfinished.", "properties": {"electron barrier": {"bar": "missed, with an error in a change of substrate of 0.63 eV, against a bar of 0.40 and 1.31 for predicting no change", "least_change_taken_as_resolved": "0.65 eV"}, "hole barrier": {"bar": "missed, with an error in a change of substrate of 0.80 eV, against a bar of 0.40 and 1.71 for predicting no change", "least_change_taken_as_resolved": "0.8 eV"}}, "failed": {"a barrier's change between two metals on one substrate": "an error of 0.44 eV, against a bar of 0.40 and 0.38 for predicting no change", "work of separation": "an error in a change of 1.04 J/m², against a bar of 0.45 and 0.54 for predicting no change"}}, "known_limit": "Against measurements of liquid metals on crystals with a gap, this method's works of separation did worse than predicting no change. They are those of ideal, clean faces, and can be many times the measured ones, above all on diamond, SiC and nitrides. Our DFT code often warns that a k-mesh, which is shifted off Γ, lacks the crystal's symmetry. For 107 bulk crystals with that warning, the HSE06 gaps were within 0.1 eV of VASP's. Its effect on the slabs is untested.", "warnings": ["Nothing tests how far the two crystals would react in time, or whether this interface could be grown. Other faces, endings or oxygen contents can give very different values."], "caution": "Some of these results are doubtful; see the notes after them.", "substrate": {"formula": "Bi2Te3", "space_group": "R-3m", "lattice_lengths_A": [4.393, 4.393, 31.582], "face": "(0001)", "cells_in_the_ending": 1, "outer_planes_before_relaxing": "Te, Bi at 1.7 Å", "on_the_relaxed_bare_face": "each element's outermost atom lies at a depth of 0.0 Å for Te and 1.7 Å for Bi", "hse06_gap_eV": 0.08, "r2scan_rvv10_gap_without_spin_orbit_coupling_eV": 0.72, "spin_orbit_coupling_included": true, "bare_ionisation_energy_eV": 5.3, "bare_electron_affinity_eV": 5.21}, "film": {"formula": "RuAl", "space_group": "Pm-3m", "lattice_lengths_A": [2.979, 2.979, 2.979], "face": "(111)", "cells_in_the_ending": 1, "outer_planes_before_relaxing": "Ru, Al at 0.9 Å, Ru at 1.7 Å, Al at 2.6 Å", "on_the_relaxed_bare_face": "each element's outermost atom lies at a depth of 0.0 Å for Ru and 0.5 Å for Al", "note": "The lattice lengths are the unstrained crystal's, and the bare levels the strained film's.", "bare_work_function_eV": 4.95}, "fit": "1 cell of RuAl(111) on 1 of Bi₂Te₃(0001), with [01-1] along [1-210], in 16.7 Å² and 29 atoms; the film is strained by +4.3% and +4.3% in the plane and −2.1% along its normal", "values": {"electron_barrier_eV": null, "hole_barrier_eV": null, "work_of_separation_J_per_m2": 2.63, "shortest_distance_across_A": 2.6, "interface_dipole_eV": null}, "standard_errors": {"electron_barrier_eV": null, "hole_barrier_eV": null, "interface_dipole_eV": null}, "definitions": {"electron_barrier_eV": "The substrate's conduction edge less the Fermi level.", "hole_barrier_eV": "The Fermi level less the substrate's valence edge.", "work_of_separation_J_per_m2": "The energy to part the interface into two relaxed slabs, with the film still strained.", "shortest_distance_across_A": "The shortest distance between an atom of the substrate and one of the film.", "interface_dipole_eV": "How far joining raises the film's levels against the substrate's, from where a common vacuum level puts them.", "standard_errors": "Rough allowances for tied endings, a field in a slab, charge in r²SCAN's bands or a semimetal's gap on the k-mesh. They aren't statistical, and leave out the method's own error."}, "search": ["the learned potential PET-MAD, with D3's dispersion, relaxed 32 placings of 2 pairs of endings, and has a work of separation of 2.68 J/m² for this one", "Bi₂Te₃ ends, before relaxing and in one cell of its face, in Te, Bi at 1.7 Å", "RuAl ends, before relaxing and in one cell of its face, in Ru, Al at 0.9 Å, Ru at 1.7 Å, Al at 2.6 Å"], "other_endings": null, "bonding": "shortest distance across 2.60 Å (Ru–Te, the film's atom first); contacts within 1.17 times their covalent radii and 0.7 Å of both atoms' shortest: Ru–Te 23.9 per nm² at 2.60–2.70 Å, Ru–Bi 6.0 per nm² at 2.90 Å", "structure": {"cell_A": [[4.393, 0.0, 0.0], [-2.197, 3.805, 0.0], [0.0, 0.0, 53.76]], "symbols": "Te Bi Te Bi Te Te Bi Te Bi Te Te Bi Te Bi Te Al Ru Al Ru Al Ru Al Ru Al Ru Al Ru Al Ru", "substrate_atoms": 15, "positions_from_the_learned_potential_A": [[0.01, 0.0, 6.59], [2.2, 1.27, 8.3], [0.0, 2.54, 10.36], [0.0, 0.0, 12.4], [2.2, 1.27, 14.11], [0.0, 2.54, 17.13], [2.2, 3.8, 18.85], [2.2, 1.27, 20.88], [0.0, 2.54, 22.92], [2.2, 3.8, 24.64], [2.2, 1.27, 27.65], [-0.0, 2.54, 29.37], [2.19, 3.8, 31.43], [2.19, 1.28, 33.38], [-0.04, 2.59, 35.4], [4.35, 0.06, 47.17], [2.15, 1.33, 46.5], [-0.04, 2.6, 45.65], [4.35, 0.06, 44.76], [2.15, 1.33, 43.97], [-0.04, 2.59, 43.12], [4.35, 0.06, 42.28], [2.15, 1.33, 41.45], [-0.04, 2.6, 40.6], [4.35, 0.06, 39.79], [2.15, 1.33, 38.93], [-0.05, 2.59, 38.02], [4.35, 0.06, 37.35], [2.15, 1.33, 36.31]], "relaxed_positions_A": [[0.01, 0.0, 6.59], [2.2, 1.27, 8.3], [0.0, 2.54, 10.36], [0.0, 0.0, 12.4], [2.2, 1.27, 14.11], [0.0, 2.54, 17.13], [2.2, 3.8, 18.85], [2.2, 1.27, 20.88], [0.0, 2.54, 22.92], [2.2, 3.8, 24.64], [2.2, 1.27, 27.65], [0.0, 2.54, 29.37], [2.15, 3.83, 31.45], [2.14, 1.31, 33.45], [-0.02, 2.57, 35.46], [4.34, 0.06, 47.23], [2.15, 1.32, 46.56], [-0.05, 2.59, 45.71], [4.34, 0.06, 44.82], [2.15, 1.32, 44.03], [-0.05, 2.59, 43.18], [4.34, 0.06, 42.34], [2.16, 1.32, 41.48], [-0.04, 2.59, 40.64], [4.35, 0.05, 39.84], [2.16, 1.32, 38.97], [-0.04, 2.58, 38.06], [4.37, 0.04, 37.4], [2.19, 1.3, 36.35]], "largest_force_eV_per_A": 0.039}, "notes_on_the_results": {"warnings": ["Spin–orbit coupling may close or invert Bi₂Te₃'s gap, so its edges may be out by a few tenths of an eV.", "The Fermi level has reached r²SCAN's own conduction band, whose carriers hold it back, so the barriers are less sure. The edges are read just behind the relaxed atoms.", "The comparison with measurements had no search of the whole zone, and took every spin–orbit shift from r²SCAN, so it doesn't test how the edges of Bi₂Te₃ are found here."], "why_null": "Values of electron_barrier_eV, hole_barrier_eV, interface_dipole_eV and other_endings that aren't known to be sound are left out."}, "run_times": ["structure search with the learned potential PET-MAD and D3 (29 atoms): 61 s on 16 vCPUs (Intel Xeon).", "r²SCAN+rVV10 potentials and edges of a bulk crystal in our DFT code (5 atoms): 7 s on 16 vCPUs (AMD EPYC).", "HSE06 band edges of a bulk crystal in our DFT code (5 atoms): 10 s on 16 vCPUs (AMD EPYC).", "r²SCAN+rVV10 relaxation of a slab in our DFT code, 5 runs (14 to 29 atoms): 18 to 78 s each on 16 vCPUs (AMD EPYC, Intel Xeon).", "r²SCAN+rVV10 single point of a slab in our DFT code, 5 runs (14 to 29 atoms): 8 to 57 s each on 16 vCPUs (AMD EPYC, Intel Xeon).", "HSE06 band edges of Bi₂Te₃, at listed points and over the zone, in our DFT code (5 atoms): 14 s on 16 vCPUs (AMD EPYC).", "HSE06 band edges of Bi₂Te₃ over the zone, without and with spin–orbit coupling, each started from r²SCAN, in our DFT code (5 atoms): 174 s on 16 vCPUs (Intel Xeon)."]}